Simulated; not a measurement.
{"property": "local vibrational modes of a defect", "host": "zinc-blende GaAs", "formula": "GaAs", "defect": "Te on a site of As paired with an interstitial H", "symbol": "Te_As–H_i", "charge": "0", "space_group_of_the_host": "F-43m", "series": ["Local modes of an interstitial H paired with another defect, in zinc-blende GaAs", "Local modes of Te_As–H_i in zinc-blende GaAs, by charge", "Local modes of Te_As–H_i(0) across hosts"], "method": "Every value is calculated by DFT, and not measured, in the plane-wave PAW program VASP 6.6.1, and is in the meta-GGA r²SCAN unless it's under another method's name. The cell has 64 sites, on the lattice of r²SCAN in our DFT code, with a shifted 2×2×2 k-mesh, a cutoff of 500 eV and the PAW files As_GW, Ga_d_GW, H_GW and Te_GW. Each run began with a rough one in PBEsol. The form and spin that it starts from were the lowest at this charge in HSE06, in a search of many sites, shapes and spins in our DFT code, on an earlier build, in which this charge is stable for some Fermi levels. That leaves out states whose carrier spreads into the host's bands. Such a search misses a lower form in about 4% of cases. r²SCAN relaxed that start, and moved the light atom (H#1) by ±0.02 Å along three axes. The other force constants began as the perfect supercell's in r²SCAN, with guessed springs for new bonds. Those that a local mode needs were then calculated, by further moves along it, until at least 95% of it lay along calculated moves. That analysis is by our own code. To compare methods, r²SCAN, the screened hybrid HSE06 and the GGAs PBEsol and RPBE were each set to relax the defect in a cell of 64 sites with one k-point, and to move it there along the highest of those modes, up to three (only the highest of a degenerate set), allowing for a small change in their shape. All keep that one lattice. Each method's own would change its values. A stretch's anharmonic levels solve Schrödinger's equation on r²SCAN's curve along that mode alone. That leaves out its coupling to bends, rotation and the neighbours' own motion, which matters most for H between two atoms or in a strong hydrogen bond. There is no dispersion term, spin–orbit coupling, temperature or zero-point expansion of the lattice.", "lab_check": "For modes of H, r²SCAN passed a check against 43 measured lines, mostly stretches, in Si, Ge, III–V and II–VI compounds and oxides. Taking the anharmonic fundamental where one is given, it was 3.3% off on average and 12% at worst, and its changes between defects in one host were 15% off, with the right sign in all 61 that were over 3%. Ten of those stretches have only a harmonic value, which was 5% too high on average. With the same anharmonic shifts, HSE06 was about 4% off (mostly too high), PBEsol 6% (mostly too low) and RPBE 3%. Over both H and heavier atoms, 45 isotope shifts were 4.6% off. Most of the measured lines were read in abstracts, reviews and tables, and no mode in a gap of the host's bands was among them.", "known_error": "No larger cell was tried in this host. In silicon, a cell of this size with this k-mesh mostly gave wavenumbers up to 3% lower than one of 216 sites, and another structure for H beside Pt or Ag. Harder PAW files at 950 eV changed 115 defects' modes by 0.5% on average and 7% at most. Moving every atom changed three defects' by at most 0.2%. A mode near a band's edge can count as local in one cell and not in another, and one can be missed if it's weakly localised, above all in a gap, or if it lies mostly on a displaced neighbour. Under 1,000 cm⁻¹ HSE06's values, which come from its forces, are now and then rough. ", "definitions": "A local mode here lies outside the perfect crystal's phonon bands (over 1% above their top, or in a gap and 2.5% clear of them), and has at least 30% of its kinetic energy on the light atoms and their neighbours. The defect's other atoms may have modes of their own, which are given apart, and only where they were calculated and lie over 2% above the bands. The point group is that of the atoms within about 3 Å of the defect, to 0.05 Å. Modes that it makes degenerate are given as one, at their mean, since the cell's shape and its k-points can split them, and can lower the point group too. Wavenumbers are harmonic unless they're called anharmonic, and are for each element's commonest isotope. Whether a mode shows in infrared absorption or Raman scattering isn't calculated. A light atom's force constants and own wavenumbers are with every other atom held, along its three principal axes, and aren't lines of a spectrum. Its quartiles are those of the wavenumbers among which its kinetic energy along that axis is shared once all atoms move. Inside the host's bands these are rough, since they rest mostly on the perfect crystal's force constants, and are no sharp lines. A small v is a vacancy.", "structure_in_r²SCAN": {"shape": "One Te lies on a 4-fold site of As, with 4 Ga at 2.64 to 3.19 Å. One H lies between the sites, with 1 Ga at 1.61 Å. Those two atoms are 4.80 Å apart.", "point_group": "C3v", "atoms_Å": {"H#1": "0.000 0.000 0.000", "Ga#2": "-0.931 0.930 -0.931", "Te#3": "-2.772 2.771 -2.771"}, "largest_force_left_eV/Å": 0.01}, "electrons_in_r²SCAN": {"net_spin_μB": 0, "least_gap_within_one_spin_at_the_k_point_eV": 1.7, "energies_of_other_net_spins_above_it_unrelaxed_with_64_sites_and_one_k_point_eV": {"2 μB": 1.66}}, "top_of_the_host's_phonon_bands_in_r²SCAN": "285 cm⁻¹, from the force constants of a perfect cell of 216 sites. Those lack the long-range field of the longest longitudinal optical waves, which may lie higher, or in a gap. Without that field a gap among the optical bands can also close, and a mode in it then isn't listed.", "local_modes": [{"r²SCAN_wavenumber_cm⁻¹": 1704, "degeneracy": 1, "lies": "497% above the host's phonon bands", "motion": "It mainly stretches Ga#2–H#1.", "shares_of_its_kinetic_energy": {"H#1": 0.99}, "moves_for_a_longest_of_1": {"H#1": "0.58 -0.58 0.58"}, "changes_of_bonds_with_those_moves": {"H#1–Ga#2": 1.01}, "direction_of_H#1's_move": "0° from a ⟨111⟩ direction", "isotopes_in_r²SCAN": [{"change": "D in place of H at H#1", "wavenumber_cm⁻¹": 1211, "shift_cm⁻¹": -492.7, "ratio_of_H's_to_D's": 1.407}], "anharmonic_in_r²SCAN": {"fundamental_cm⁻¹": 1643, "change_from_the_harmonic_%": -3.6, "first_overtone_cm⁻¹": 3226, "fundamental_with_D_cm⁻¹": 1180, "ratio_of_H's_to_D's": 1.392, "change_in_Ga#2–H#1_in_Å_and_energy_in_eV": ["-0.359 1.239", "-0.180 0.228", "0.000 0.000", "0.180 0.133", "0.359 0.422", "0.539 0.769"], "notes": ["Of the terms that are left out, the neighbours' giving way to its mean pull would by itself lower it by roughly 1%."]}, "by_method_with_64_sites_and_one_k_point_cm⁻¹": {"r²SCAN": 1692, "HSE06": 1658, "PBEsol": 1574, "RPBE": 1599}, "methods'_range_as_%_of_their_mean": 7.2}, {"r²SCAN_wavenumber_cm⁻¹": 747, "degeneracy": 2, "split_in_this_cell_into_cm⁻¹": [747, 746], "lies": "162% above the host's phonon bands", "motion": "H#1 moves across its bond to Ga#2: a bend, or wag.", "shares_of_its_kinetic_energy": {"H#1": 0.99}, "isotopes_in_r²SCAN": [{"change": "D in place of H at H#1", "wavenumber_cm⁻¹": 531, "shift_cm⁻¹": -215.7, "ratio_of_H's_to_D's": 1.406}], "by_method_with_64_sites_and_one_k_point_cm⁻¹": {"r²SCAN": 762, "HSE06": 766, "PBEsol": 719, "RPBE": 735}, "methods'_range_as_%_of_their_mean": 6.3}], "light_atoms_in_r²SCAN": [{"atom": "H#1", "neighbours_Å": {"Ga#2": 1.612}, "principal_axes": [{"axis": "-0.58 0.58 -0.58", "force_constant_eV/Å²": 10.7, "own_wavenumber_cm⁻¹": 1696, "quartiles_cm⁻¹": [1700, 1700, 1700]}, {"axis": "0.70 -0.02 -0.72", "force_constant_eV/Å²": 2.05, "own_wavenumber_cm⁻¹": 744, "quartiles_cm⁻¹": [750, 750, 750]}, {"axis": "0.43 0.82 0.39", "force_constant_eV/Å²": 2.04, "own_wavenumber_cm⁻¹": 742, "quartiles_cm⁻¹": [750, 750, 750]}], "harmonic_zero_point_energy_saved_by_D_meV": 57}], "bonds_by_method_with_64_sites_and_one_k_point_Å": {"H#1–Ga#2": {"r²SCAN": 1.61, "HSE06": 1.619, "PBEsol": 1.632, "RPBE": 1.629}}, "host_crystal": {"primitive_cell_Å": ["2.8340 -2.8341 0.0000", "-2.8340 0.0000 -2.8340", "2.8340 2.8341 0.0000"], "supercell_matrices": {"64 sites": [[2, 4, 2], [2, 0, 2], [2, 0, -2]]}}, "run_times": ["r²SCAN relaxation, force constants and local modes, in VASP, in the small cell, on a 2×2×2 k-mesh (65 atoms): 6,874 s on 32 vCPUs (AMD EPYC).", "r²SCAN relaxation and displacements, in VASP, in the small cell (65 atoms): 1,008 s on 16 vCPUs (AMD EPYC).", "HSE06 relaxation and displacements, in VASP, in the small cell (65 atoms): 1,935 s on 32 vCPUs (AMD EPYC).", "PBEsol relaxation and displacements, in VASP, in the small cell (65 atoms): 301 s on 16 vCPUs (Intel Xeon).", "RPBE relaxation and displacements, in VASP, in the small cell (65 atoms): 471 s on 16 vCPUs (AMD EPYC).", "r²SCAN single point at another spin, in VASP, in the small cell (65 atoms): 95 s on 32 vCPUs (Intel Xeon)."]}